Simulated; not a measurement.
{"formula": "LaMg5Sb4", "space_group": "P-3m1", "property": "Bader charges", "method": {"name": "r²SCAN+rVV10, with Bader's analysis of the density", "program": "our DFT code", "known_error": "In our tests on over 100 crystals, our DFT code's and VASP's mean charges of an element differed by 0.01 e in the median, and by about 0.3 e at most, in perchlorates, where our DFT code's match a calculation with all the electrons."}, "notes": ["Sites are numbered by element in the order of the structure's list, and are given only where an element's atoms differ by 0.05 e or more.", "A Bader charge is not an oxidation state: in a salt it's usually smaller, and in an alloy it also counts how the atoms share the space.", "Our own script averages the atoms' charges, and gives any maximum of the density on a bond between two like atoms of a non-metal or metalloid to those atoms.", "Electrons between the atoms, as in an electride, count as an atom's unless the density has a maximum there.", "The values leave out spin–orbit coupling."], "values": {"mean_charges_e": {"La": 1.47, "Mg": 1.56, "Sb": -2.31}, "charges_of_unlike_sites_e": {"Sb1": -2.37, "Sb2": -2.26}, "mean_basin_volumes_Å3": {"La": 25.5, "Mg": 7.6, "Sb": 52.7}}, "structure": {"cell": {"a": 4.624, "c": 14.812}, "sites": [["La", "1a", 0, 0, 0], ["Mg", "1b", 0, 0, 0.5], ["Mg", "2d", "1/3", "2/3", 0.1936], ["Mg", "2d", "1/3", "2/3", 0.6713], ["Sb", "2d", "1/3", "2/3", 0.3897], ["Sb", "2d", "1/3", "2/3", 0.8687]], "relaxed_in": "r²SCAN+rVV10", "starting_structure": "a guess, made by putting other elements into another crystal's structure, and relaxing or resizing it with learned potentials"}, "ground_state": {"method": "r²SCAN+rVV10", "program": "our DFT code", "energy_above_hull_meV_per_atom": 2, "magnetic_order": "none"}, "run_times": {"this_property": ["Our DFT code, r²SCAN+rVV10 single point with Bader charges (10 atoms, 432 k-points): 13 s on 16 vCPUs (AMD EPYC)."]}}